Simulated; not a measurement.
{"film": "amorphous In–Ga–Zn oxide (In:Ga:Zn = 2:3:1)", "defect": "one added F", "method": "Plane-wave PAW DFT in our DFT code, at the one k-point (¼, ¼, ¼) and at the film's own fixed lattice. r²SCAN found the structures, with the middle of a smooth cutoff at 330 eV in the searches and then at 540 eV. HSE06, DD-PBE0 and HISS are single points at those structures, at 510 eV. DD-PBE0 has 1/ε∞ = 0.282 of exact exchange, by the film's calculated ε∞, and HISS is a double range-separated hybrid. An even number of electrons was relaxed without spin, and then tested for a lower magnetic state in r²SCAN, but not in the hybrids. \"HSE06, relaxed\" is no single point, but has each structure converged again in HSE06. At each charge DFT relaxed starting structures about the site. Where a first round of those gave a form of the wanted sort, with an even number of electrons, a learned potential proposed more. The lowest form of that sort was taken, which needn't be the lowest in the cell. Where hops were searched, it then settled, step by step, into any lower minimum that it reaches with its charge kept, either over less than 0.2 eV or, if that minimum is no hop away, by a way no higher than its lowest hop. The film wasn't annealed about it. Only the ion F⁻ was searched, between the film's atoms or in the place of an O that it pushes out. The first starts lay within about 3.5 Å of the chosen O, and were followed wherever they relaxed to. A hop moves the defect by over 1.5 Å, or changes which anions are bonded to each other. It keeps its charge all the way, and in r²SCAN has a barrier back of at least 0.15 eV. Ways on which the charge leaves for a band weren't aimed at, and don't count. A move of under 2.5 Å counts only if the ion both loses a metal and gains one. Changing places with an O was hardly searched. A hop may only cross the void that it's in, and leaving that can take several times as much, so the lowest doesn't show how mobile it is. A hop's barrier is r²SCAN's highest saddle over the start, with no zero-point energy or correction for images. Where it has several, those within 0.1 eV of that one were tested too, and some lower ones, as where its prefactor is large. Its rate adds the waiting time over any of them that lengthens the wait by a quarter or more in some method. An untested one may still be the slowest. A rate is along that one way, and counts no time in any minimum but the start. A hop's end may fall further. A single hop may be undone, so these aren't the activation energies of diffusion. Rates are from harmonic transition-state theory with quantum modes and no thermal expansion, times Skodje and Truhlar's tunnelling factor for a parabolic barrier. A prefactor is one saddle's rate divided by exp(−barrier/kT), so it includes the zero-point energy, which the barrier leaves out. Every method's rate has r²SCAN's prefactor, in which any other mode within 15 cm⁻¹ of zero counts as 15. A hop is a site's lowest of its sort in r²SCAN, even where the defect would sooner ionise. A site has no value where none of that sort was converged, and may have none where its search suggests a lower one, so those that have one needn't be typical. Nor has it one in a method in which the hop is shallow, with a filled level at its start or a counted saddle over the conduction edge or within 0.3 eV of it. Of a site's hops that end with the same sort of bonds among anions, only the lowest counts, and none does where a lower way was left unjoined. Two sites that lead to one form and hop count once. Each quantity is over the sites that have it in all the methods shown, if there are at least four, and a method that lacks over a fifth of its sites isn't shown. Any groups are by the metals about the defect's anion at the start.", "film's_making": "The film is modelled by 8 cubic, periodic and stoichiometric cells of 174 atoms, with no surface and no hydrogen of their own. A learned potential cooled each from a melt, at 10 K/ps from 1,900 to 700 K, at no pressure. r²SCAN relaxed the cells to zero pressure, though a cube keeps a shear stress of about 1 GPa, and aged them: it put a vacancy (neutral, and +2) or a proton at each O, or a hydride beside each metal atom, relaxed, undid that and relaxed again, and kept any form that was over 0.04 eV lower with no O–O or metal–metal bond. A wider search can still find lower ones. A sputtered or ALD film isn't made so, and its structure may differ.", "known_errors": {"hops": "At 14 sites of seven such defects in two compositions, r²SCAN's search was repeated with about twice the starts and paths. Two, of F and Cl in an O's place, found lower starts and hadn't ended. Of the others' 14 lowest barriers, eight stayed within 0.05 eV, and six fell, by 3 to 23%, so a lower hop is often missed. Converged again in cells four times as large, in r²SCAN at the lower cutoff, 13 barriers moved by 0.06 eV (root mean square; 4% of their mean), and one of them by about 20%. Another, which moves 26 atoms, didn't converge there. At the same structures, 94 r²SCAN barriers, none of them O₂'s, differed in VASP by 0.05 eV (root mean square; 4% of their mean), and the oxide ion's by 9%. Against the RPA at the same structures, 131 barriers of F, Cl, N₂ and the oxide ion differed by 8% in r²SCAN, 4% in HSE06, 5% in DD-PBE0 and 14% in HISS (root mean squares, over their mean of 1.3 eV). These defects' prefactors weren't tested, and nor was the harmonic approximation."}, "lab_check": {"hops": "We know of no measured barrier or rate that is surely this defect's, so these values are unchecked."}, "density_g/cm³": 5.81, "sites": "16 in 8 cells, each an O that was chosen at random, apart from its cell's others", "of_which_are_in_a_lower_form_of_their_cell,_to_which_the_defect_led,_and_needn't_be_typical": 3, "sites_at_which_a_hop_was_found,_by_charge": {"−1": 16}, "the barrier of the lowest hop found at charge −1 (F moves to another place), in eV": {"sites": 14, "mean": {"r²SCAN": 1.1, "HSE06": 1.09, "DD-PBE0": 1.09, "HISS": 1.12, "HSE06, relaxed": 1.09}, "standard_deviation": {"r²SCAN": 0.39, "HSE06": 0.38, "DD-PBE0": 0.39, "HISS": 0.42, "HSE06, relaxed": 0.38}, "least": {"r²SCAN": 0.51, "HSE06": 0.52, "DD-PBE0": 0.51, "HISS": 0.45, "HSE06, relaxed": 0.52}, "most": {"r²SCAN": 1.76, "HSE06": 1.72, "DD-PBE0": 1.71, "HISS": 1.73, "HSE06, relaxed": 1.73}, "HSE06's_mean_by_the_metals": {"In2": "1.23 at 3 sites", "InGa": "1.06 at 4 sites"}}, "log10 of the rate per second of the lowest hop found at charge −1 (F moves to another place), at 100 °C": {"sites": 14, "mean": {"r²SCAN": -2.1, "HSE06": -2.0, "DD-PBE0": -2.0, "HISS": -2.5, "HSE06, relaxed": -2.0}, "standard_deviation": {"r²SCAN": 5.5, "HSE06": 5.3, "DD-PBE0": 5.3, "HISS": 5.7, "HSE06, relaxed": 5.3}}, "log10 of the rate per second of the lowest hop found at charge −1 (F moves to another place), at 250 °C": {"sites": 14, "mean": {"r²SCAN": 2.1, "HSE06": 2.3, "DD-PBE0": 2.2, "HISS": 1.9, "HSE06, relaxed": 2.3}, "standard_deviation": {"r²SCAN": 3.9, "HSE06": 3.8, "DD-PBE0": 3.8, "HISS": 4.1, "HSE06, relaxed": 3.8}}, "log10 of the rate per second of the lowest hop found at charge −1 (F moves to another place), at 400 °C": {"sites": 14, "mean": {"r²SCAN": 4.5, "HSE06": 4.6, "DD-PBE0": 4.6, "HISS": 4.3, "HSE06, relaxed": 4.6}, "standard_deviation": {"r²SCAN": 3.1, "HSE06": 3.0, "DD-PBE0": 3.0, "HISS": 3.2, "HSE06, relaxed": 3.0}}}